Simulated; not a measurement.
{"formula": "Cs2CeHg2S5", "space_group": "P2/c", "property": "magnetic ground state among collinear orders", "method": {"name": "r²SCAN+rVV10", "program": "dft", "known_error": "On compounds of Ce, Yb and the actinides in our tests, it told rightly whether a magnet has a net moment or is an antiferromagnet in 29 of 41, and gave moments to 30 of 43 that have no magnetic order. Its competing phases and elements may have used any of our builds. Put on one zero, their energies agreed within 0.13 meV per atom in nine of ten, but about one magnetic run in fifty ended in another state."}, "notes": ["The values leave out spin–orbit coupling.", "r²SCAN leaves the 4f electron of trivalent Ce at the Fermi level, which can make an insulator a metal. A partly filled 4f shell has several states in r²SCAN, and a calculation can end in one that is up to 0.1 eV per atom above the lowest.", "The gap in r²SCAN+rVV10 is typically 20 to 30% too narrow, by our tests.", "With spin–orbit coupling a gap in r²SCAN+rVV10 is usually too narrow, so it needn't be nearer the real one than the gap without."], "caution": "Some of these results are doubtful; see the notes after them.", "structure": {"cell": {"a": 9.875, "b": 4.159, "c": 15.904, "beta": 113.88}, "sites": [["Cs", "4g", 0.2572, 0.2139, 0.051], ["Ce", "2e", 0, 0.2736, 0.25], ["Hg", "4g", 0.3494, 0.1251, 0.8051], ["S", "2f", 0.5, 0.5637, 0.25], ["S", "4g", 0.0631, 0.2255, 0.6586], ["S", "4g", 0.2848, 0.2968, 0.3844]], "relaxed_in": "r²SCAN+rVV10", "starting_structure": "a guess, made by putting other elements into another crystal's structure, and relaxing or resizing it with learned potentials"}, "values": {"magnetic_order": "none", "kind_of_order_is_decided_in_this_method": true, "net_moment_μB_per_formula_unit": 0.0}, "ground_state": {"method": "r²SCAN+rVV10", "program": "dft", "energy_above_hull_meV_per_atom": 9}, "notes_on_the_results": {"notes": ["No moments survive from a start with parallel spins.", "Its Ce comes out tetravalent, with no moment, which is doubtful in a compound without N, O, F or Cl: in our tests Ce was trivalent in all 30 such compounds that had a gap and a measured structure, though most of their formulas ask for that. So the real crystal, if it exists, may have moments on Ce, and then a narrower gap or none, whatever the method's usual error."]}}